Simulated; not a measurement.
{"property": "nucleation of a metal on a surface: a small cluster, flat against heaped", "metal": "Al", "atoms": 2, "substrate": "monolayer 1T-HfS₂", "series": ["Al clusters on monolayer 1T-HfS₂, by the number of atoms", "Clusters of 2 atoms on monolayer 1T-HfS₂, by the metal", "Clusters of 2 Al atoms, by the substrate"], "slab": "It's one free-standing layer. Its cell has 48 atoms.", "method": "Plane-wave PAW DFT, with a dipole correction, a 2×2 k-mesh and 0.03 eV of Gaussian smearing, from which the energies are extrapolated to none. r²SCAN+rVV10 (cutoff 450 eV) chose the structures. PBEsol (420 eV) and rev-vdW-DF2 (420 eV) relaxed those again wherever they give a value, with no wider search. Each of these has its own lattice constant. HSE06+D3(BJ) (420 eV) gives single points on r²SCAN+rVV10's structures. In the DFT code each final energy had a search for lower electronic states with collinear spins, which doesn't try every magnetic order. There is no spin–orbit, zero-point or thermal term, and no vibrations were calculated. The free atom is in each method's lowest state, which needn't be the real atom's.", "search": "The learned potentials PET-MAD-S v1.6.0 and PET-OMat-S v1.0.0 (with D3) and a third one relaxed 350 random, grown and altered starts, and any that split or came within 4.3 Å of its periodic image was dropped. r²SCAN+rVV10 at 450 eV on a 1×1 k-mesh shifted off Γ began to relax 7 of their low structures, and went on with 5, of which 5 had the full settings. A potential also chose some of the relaxations' steps, but every structure here ends on DFT's own forces (at most 0.06 eV/Å, or 0.08 in the other relaxed methods).", "definitions": "A cluster is heaped if an atom sits on top of others, or stands over 1.2 Å above one and clearly further from the slab, so an upright one counts. Any other is called flat, and can be tilted, puckered or even three-dimensional. Either may be a saddle. One under which a bond of the slab has parted counts apart, as reacted. Reactions, alloying and defects weren't searched for. But for their difference, the energies are of the lower of flat and heaped, and a positive binding is a gain.", "known_errors": "This method missed our own marks against measurements. In r²SCAN+rVV10, dimers' binding on metals had a median error of 47% (0.09 eV; always guessing the measured median gives 34%), too strong in 6 of 14, with the right sign in 10 of 11 changes over 0.1 eV. Lone atoms' binding, nearly all on metals, had a median error of 26% (0.53 eV; always guessing the measured median gives 15%), too strong in 21 of 26, with the right sign in 48 of 62 changes over 0.1 eV. Whether the flat cluster of six is the lower gave the observed wetting in 50 of 59 pairs, and wrongly said 'wets' in 9 and 'does not wet' in 0, while guessing that metals alone are wetted gets 50. No nitride, silica or passivated face was among these. A search of twice the effort from another seed, on 25 random pairs of this sort, ended over 0.1 eV lower for 8 of 129 structures and as much higher for 1 (by at most 1.2 eV, or 11% of that one's binding against free atoms). It found 6 forms that the first hadn't, and missed 3. With a denser mesh (and a metal one layer thicker) or a wider sheet, the binding per atom of 12 clusters of four against free atoms moved by at most 0.09 eV (2%). Heaped less flat moved by at most 0.11 eV (10% of its mean size), but for one case whose new search missed the lowest heap, by 2.0 eV.", "doubts": ["Some of these results are doubtful; see the notes after them."], "energies_eV": {"heaped less flat, for the whole cluster (positive if flat is lower)": {"r²SCAN+rVV10": 0.54, "PBEsol": 0.81, "HSE06+D3(BJ)": 0.56}, "binding per atom, against lone adatoms": {"r²SCAN+rVV10": -0.07, "PBEsol": -0.08, "HSE06+D3(BJ)": -0.04}, "binding of the last atom, against a lone adatom": {"r²SCAN+rVV10": -0.14, "PBEsol": -0.15, "HSE06+D3(BJ)": -0.09}, "energy per atom over the bulk metal": {"r²SCAN+rVV10": 1.43, "PBEsol": 1.03}, "binding per atom, against free atoms": {"r²SCAN+rVV10": 2.31, "PBEsol": 2.78, "HSE06+D3(BJ)": 2.35}}, "agreement_on_the_sign": {"heaped less flat, for the whole cluster (positive if flat is lower)": "all 3 methods agree", "binding per atom, against lone adatoms": "too close to tell, as a value is within 0.04 eV of zero"}, "changes_of_form": ["In rev-vdW-DF2 the flat cluster fell apart."], "structures_in_r²SCAN+rVV10": {"surface_cell_ang": [[14.53, 0.0], [7.27, 12.59]], "flat": {"shape": "a line", "raised_atoms": 0, "distances_between_neighbours_ang": [3.41], "each_atom's_nearest_in_the_slab_ang": ["S 2.58, S 2.66, S 2.66", "S 2.58, S 2.65, S 2.67"], "heights_over_the_clean_slab's_highest_atom_but_H_ang": [1.63, 1.63], "largest_move_of_a_slab_atom_but_H_ang": 0.32, "bader_charge_e": 1.88, "atoms'_Hirshfeld_moments_muB": [0.0, 0.0], "moment_of_the_cell_muB": 0.0, "work_function_eV": 4.78, "binding_within_the_cluster_lifted_off_and_frozen_eV": 1.22, "binding_of_that_frozen_cluster_to_the_slab_eV": 3.4, "distance_to_its_periodic_image_ang": 11.1, "atoms_from_its_middle_ang": ["Al 0.85 1.47 0.00", "Al -0.85 -1.47 0.00"], "nearest_slab_atoms_ang": ["S -2.58 -0.57 -1.69", "S -0.79 2.53 -1.69", "S -0.86 -3.54 -1.66", "S 2.64 2.52 -1.66", "S 0.90 -0.51 -1.77", "Hf 0.95 1.58 -3.39", "Hf -0.89 -1.60 -3.39"]}, "heaped": {"shape": "a line", "raised_atoms": 1, "distances_between_neighbours_ang": [2.78], "each_atom's_nearest_in_the_slab_ang": ["S 4.51", "S 2.36, S 2.36, S 2.37"], "heights_over_the_clean_slab's_highest_atom_but_H_ang": [3.99, 1.21], "largest_move_of_a_slab_atom_but_H_ang": 0.41, "bader_charge_e": 1.73, "atoms'_Hirshfeld_moments_muB": [0.0, 0.0], "moment_of_the_cell_muB": 0.0, "work_function_eV": 4.22, "binding_within_the_cluster_lifted_off_and_frozen_eV": 1.63, "binding_of_that_frozen_cluster_to_the_slab_eV": 2.46, "distance_to_its_periodic_image_ang": 14.5, "atoms_from_its_middle_ang": ["Al 0.00 -0.01 1.39", "Al 0.00 0.01 -1.39"], "nearest_slab_atoms_ang": ["S -1.72 1.01 -2.67", "S 0.01 -1.98 -2.67", "S 1.73 1.01 -2.67", "Hf 0.01 0.02 -4.44"]}}, "states_in_HSE06+D3(BJ)": {"flat": {"moment_of_the_cell_muB": 1.0, "work_function_eV": 4.61}, "heaped": {"moment_of_the_cell_muB": 1.0, "work_function_eV": 4.04}, "clean slab": {"band_edges_from_the_vacuum_on_a_3x3_mesh_through_Gamma_eV": [-7.02, -4.89]}, "D3's_part_of_heaped_less_flat_which_can_jump_with_coordination_eV": 0.1}, "lone_adatom": {"binding_against_the_free_atom_eV": {"r²SCAN+rVV10": 2.38, "PBEsol": 2.85, "rev-vdW-DF2": 2.54, "HSE06+D3(BJ)": 2.4}, "in_r²SCAN+rVV10": {"each_atom's_nearest_in_the_slab_ang": ["S 2.60, S 2.60, S 2.60"], "heights_over_the_clean_slab's_highest_atom_but_H_ang": [1.61], "largest_move_of_a_slab_atom_but_H_ang": 0.12, "bader_charge_e": 1.03, "atoms'_Hirshfeld_moments_muB": [0.0], "moment_of_the_cell_muB": 0.0, "work_function_eV": 4.88}}, "free_atom's_unpaired_electrons": {"r²SCAN+rVV10": 1.0, "PBEsol": 1.0, "rev-vdW-DF2": 1.0, "HSE06+D3(BJ)": 1.0}, "bulk_metal_cohesive_energy_eV": {"r²SCAN+rVV10": 3.74, "PBEsol": 3.81, "rev-vdW-DF2": 3.35}, "clean_slab_in_r²SCAN+rVV10": {"band_edges_from_the_vacuum_on_a_3x3_mesh_through_Gamma_eV": [-6.71, -5.08]}, "notes_on_the_results": {"doubts": ["The program questioned the state or energy of the lone adatom in HSE06+D3(BJ) (excitonic_instability), the flat cluster in HSE06+D3(BJ) (excitonic_instability) and the heaped cluster in HSE06+D3(BJ) (excitonic_instability)."]}, "run_times": ["relaxations with a learned potential, and not DFT, 5 runs (49 to 50 atoms): 1 to 9 s each on one shared H100.", "search for a cluster's structures on the learned potential PET-MAD-S v1.6.0, 2 runs (49 to 50 atoms): 53 to 142 s each on 8 vCPUs (AMD EPYC, Intel Xeon).", "search for a cluster's structures on the learned potential PET-OMat-S v1.0.0, 2 runs (49 to 50 atoms): 56 to 147 s each on 8 vCPUs (AMD EPYC).", "r²SCAN+rVV10 points of a first look at a cluster (first steps chosen on PET-MAD-S v1.6.0, corrected to them), in the DFT code, 6 runs (49 to 50 atoms): 17 to 57 s each on one H100.", "r²SCAN+rVV10 points of a first look at a cluster (first steps chosen on PET-OMat-S v1.0.0, corrected to them), in the DFT code, 2 runs (49 to 50 atoms): 18 to 21 s each on one H100.", "r²SCAN+rVV10 points of a first look at a cluster, in the DFT code, 4 runs (49 to 50 atoms): 11 to 18 s each on one H100.", "r²SCAN+rVV10 points that relax a cluster (first steps chosen on PET-MAD-S v1.6.0, corrected to them), in the DFT code (50 atoms): 19 s on one H100.", "r²SCAN+rVV10 points that relax a cluster, in the DFT code, 2 runs (49 to 50 atoms): 8 to 11 s each on one H100.", "r²SCAN+rVV10 points that relax a cluster, with the search for lower states (first steps chosen on PET-MAD-S v1.6.0, corrected to them), in the DFT code, 2 runs (50 atoms): 40 to 41 s each on one H100.", "r²SCAN+rVV10 points that relax a cluster, with the search for lower states (first steps chosen on PET-OMat-S v1.0.0, corrected to them), in the DFT code (50 atoms): 49 s on one H100.", "r²SCAN+rVV10 points that relax a cluster, with the search for lower states, in the DFT code, 4 runs (49 to 50 atoms): 21 to 37 s each on one H100.", "PBEsol points that relax a cluster, with the search for lower states (first steps chosen on PET-OMat-S v1.0.0, corrected to them), in the DFT code (50 atoms): 20 s on one H100.", "rev-vdW-DF2 points that relax a cluster, with the search for lower states (first steps chosen on PET-OMat-S v1.0.0, corrected to them), in the DFT code (50 atoms): 22 s on one H100.", "HSE06+D3(BJ) single point of a cluster on its slab, with the search for lower states, in the DFT code, 3 runs (49 to 50 atoms): 52 to 72 s each on one H100.", "r²SCAN+rVV10 single points of a cluster lifted off its slab, with the search for lower states, in the DFT code, 2 runs (2 atoms): 10 to 12 s each on one H100.", "PBEsol points that relax a cluster, with the search for lower states, in the DFT code, 2 runs (49 to 50 atoms): 16 to 19 s each on one H100.", "rev-vdW-DF2 points that relax a cluster, with the search for lower states, in the DFT code, 2 runs (49 to 50 atoms): 19 to 20 s each on one H100.", "r²SCAN+rVV10 scan of a sheet's lattice constant in the DFT code (3 atoms): 15 s on 8 vCPUs (AMD EPYC).", "r²SCAN+rVV10 relaxation of a clean slab (48 atoms): 117 s on 16 vCPUs (AMD EPYC).", "test of whether clusters break a slab's bonds, on the learned potential PET-MAD-S v1.6.0 (52 atoms): 69 s on 4 vCPUs (AMD EPYC).", "test of whether clusters break a slab's bonds, on the learned potential PET-OMat-S v1.0.0 (52 atoms): 49 s on 4 vCPUs (AMD EPYC).", "drawing of a cluster's random starts, 14 runs (49 to 54 atoms): 2 to 5 s each on 4 vCPUs (AMD EPYC, Intel Xeon).", "PBEsol scan of a sheet's lattice constant in the DFT code (3 atoms): 12 s on 8 vCPUs (AMD EPYC).", "PBEsol relaxation of a clean slab, 2 runs (48 atoms): 10 to 64 s each on 16 vCPUs (AMD EPYC).", "rev-vdW-DF2 scan of a sheet's lattice constant in the DFT code (3 atoms): 22 s on 8 vCPUs (AMD EPYC).", "rev-vdW-DF2 relaxation of a clean slab, 2 runs (48 atoms): 16 to 144 s each on 16 vCPUs (AMD EPYC).", "r²SCAN+rVV10 single point of a clean slab, with the search for lower states, in the DFT code (48 atoms): 104 s on 16 vCPUs (AMD EPYC).", "r²SCAN+rVV10 states of a free atom in the DFT code (1 atoms): 222 s on 8 vCPUs (AMD EPYC).", "r²SCAN+rVV10 relaxation of a bulk metal in the DFT code (1 atoms): 7 s on 8 vCPUs (AMD EPYC).", "r²SCAN+rVV10 single point of a clean slab, for its band edges, in the DFT code (48 atoms): 10 s on one H200.", "PBEsol single point of a clean slab, with the search for lower states, in the DFT code (48 atoms): 49 s on 16 vCPUs (AMD EPYC).", "PBEsol states of a free atom in the DFT code (1 atoms): 65 s on 8 vCPUs (AMD EPYC).", "PBEsol relaxation of a bulk metal in the DFT code (1 atoms): 5 s on 8 vCPUs (AMD EPYC).", "rev-vdW-DF2 single point of a clean slab, with the search for lower states, in the DFT code (48 atoms): 61 s on 16 vCPUs (AMD EPYC).", "rev-vdW-DF2 states of a free atom in the DFT code (1 atoms): 147 s on 8 vCPUs (AMD EPYC).", "rev-vdW-DF2 relaxation of a bulk metal in the DFT code (1 atoms): 6 s on 8 vCPUs (AMD EPYC).", "HSE06+D3(BJ) single point of a clean slab, with the search for lower states, in the DFT code (48 atoms): 37 s on one H200.", "HSE06+D3(BJ) states of a free atom in the DFT code (1 atoms): 56 s on 8 vCPUs (AMD EPYC).", "HSE06+D3(BJ) single point of a clean slab, for its band edges, in the DFT code (48 atoms): 12 s on one H200."]}